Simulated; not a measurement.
{"subject": "Segregation of Ti to the (11-22)[1-100] symmetric tilt boundary of Ru (hcp)", "series": ["Guests at the (11-22)[1-100] symmetric tilt boundary of Ru (hcp), in which the guest changes", "Ti at the grain boundaries of Ru (hcp), in which the boundary changes", "Ti at the (11-22)[1-100] symmetric tilt boundary of hcp metals, in which the host changes"], "method": "Plane-wave PAW r²SCAN, at a cutoff of 450 eV, with no spin–orbit coupling, zero-point energy or entropy. The periodic cell has 176 sites and one guest for every 0.95 nm² of the boundary, 10.1 Å from its images. Its size is fixed, and its second boundary, whose atoms are held, is 12.7 Å away. The learned potential PET-MAD proposed forms at the boundary from 19 starts. r²SCAN relaxed 4 of those forms, mostly the likeliest to be lowest. The perfect crystal, in a cell of 96 sites, was searched likewise. The starts had the guest both on sites and in holes, and an atom that it replaces goes to the perfect crystal. A guest beside a vacancy wasn't tried, and a large one may lie lower there. Relaxations ran to 0.015 eV/Å, looser than the program's default, on 4 k-points with a Gaussian smearing of 0.25 eV. Each energy is a single point on 25 k-points, at a smearing of 0.15 eV, with a search for lower electronic states, extrapolated to no smearing. In those the program solves a few k-points and interpolates to the rest, which isn't its default, and the search's trials take a coarser mesh. The other cells' meshes are about as dense. The other methods are such single points on r²SCAN's lowest structures, scaled to their own volume of Ru: PBEsol (360 eV, lengths × 0.9954) and RPBE (360 eV, lengths × 1.0116). Neighbours are an element's atoms up to 1.25 times as far as its nearest. A segregation energy is a form's energy less that of the guest's lowest form in the perfect crystal, so a negative one means that the boundary binds it. Whether the guest would dissolve or precipitate isn't tested.", "known_errors": "In our tests on 14 cases in metals, twice the area moved the lowest segregation energy by 0.04 eV on average (6% of the mean size, and at most 0.20 eV), and the change in the work of separation by 0.05 eV on average (5% of the mean size, and at most 0.39 eV). Harder searches on other potentials found a form over 0.05 eV lower, in the bulk or at the boundary, in none of 40 random cases, and on the faces in 1 of 40.", "lab_check": "This sort missed its lab check, of segregation energies in metals. Differences between guests' enthalpies in one metal were off by 0.43 eV, or 139% of their measured size. The median of three of our higher-energy boundaries stood for a polycrystal. Ours is the lowest site's energy at 0 K, while a measurement is made hot, and averages over many sites.", "clean_boundary": {"method": "r²SCAN", "crystal": "hcp", "disorientation_deg": 64.8, "energy_J_m2": 0.768, "excess_volume_A": 0.13, "work_of_separation_J_m2": 6.07, "roomiest_hole_radius_A": 2.03, "roomiest_hole_radius_in_the_bulk_A": 1.89, "repeat_in_coincidence_cells": 1, "found_by": "A search of 2,347 trials on interatomic potentials, ranked by the learned PET-MAD, varied the grains' slide, the boundary's number of atoms and its repeat, at the crystal's composition. r²SCAN relaxed the lowest candidates, and this is the lowest of those that ended soundly, or the simplest that ties with it."}, "in_the_perfect_crystal": [{"form": "in place of Ru", "r²SCAN": {"site_without_the_guest": {"neighbours": "12 Ru at a mean 2.67 Å", "Voronoi_volume_A3": 13.5}, "guest_to_neighbours_A": {"Ru": [2.66, 2.66, 2.66, 2.66, 2.66, 2.66, 2.72, 2.73, 2.73, 2.73, 2.73, 2.73]}, "guest_Voronoi_volume_A3": 13.8, "largest_move_of_the_host_A": 0.02, "guest_Bader_charge_e": 1.45, "guest_Hirshfeld_moment_muB": 0.0}, "PBEsol": {"guest_Hirshfeld_moment_muB": 0.0}, "RPBE": {"guest_Hirshfeld_moment_muB": 0.0}}], "at_the_boundary": [{"form": "in place of Ru, on the plane (the roomiest site)", "such_places_per_nm2": 8.46, "r²SCAN": {"site_without_the_guest": {"neighbours": "12 Ru at a mean 2.71 Å", "Voronoi_volume_A3": 14.2}, "guest_to_neighbours_A": {"Ru": [2.64, 2.71, 2.71, 2.72, 2.72, 2.73, 2.73, 2.73, 2.73, 2.75, 2.79, 2.79]}, "guest_Voronoi_volume_A3": 14.6, "largest_move_of_the_host_A": 0.04, "guest_Bader_charge_e": 1.46, "guest_Hirshfeld_moment_muB": 0.0, "segregation_energy_eV": -0.28}, "PBEsol": {"guest_Hirshfeld_moment_muB": 0.0}, "RPBE": {"guest_Hirshfeld_moment_muB": 0.0}}, {"form": "in place of Ru, 1.2 Å from the plane", "such_places_per_nm2": 16.92, "r²SCAN": {"site_without_the_guest": {"neighbours": "11 Ru at a mean 2.66 Å", "Voronoi_volume_A3": 13.8}, "guest_to_neighbours_A": {"Ru": [2.48, 2.65, 2.66, 2.67, 2.68, 2.69, 2.7, 2.7, 2.72, 2.73, 2.8]}, "guest_Voronoi_volume_A3": 14.2, "largest_move_of_the_host_A": 0.05, "guest_Bader_charge_e": 1.43, "guest_Hirshfeld_moment_muB": 0.0, "segregation_energy_eV": -0.13}}, {"form": "in place of Ru, 2.3 Å from the plane", "such_places_per_nm2": 16.92, "r²SCAN": {"site_without_the_guest": {"neighbours": "12 Ru at a mean 2.68 Å", "Voronoi_volume_A3": 13.6}, "guest_to_neighbours_A": {"Ru": [2.63, 2.66, 2.67, 2.68, 2.69, 2.69, 2.7, 2.7, 2.73, 2.75, 2.75, 2.75]}, "guest_Voronoi_volume_A3": 13.9, "largest_move_of_the_host_A": 0.04, "guest_Bader_charge_e": 1.45, "guest_Hirshfeld_moment_muB": 0.0, "segregation_energy_eV": -0.1}}, {"form": "in place of Ru, 3.5 Å from the plane (the tightest site)", "such_places_per_nm2": 16.92, "r²SCAN": {"site_without_the_guest": {"neighbours": "12 Ru at a mean 2.67 Å", "Voronoi_volume_A3": 13.4}, "guest_to_neighbours_A": {"Ru": [2.64, 2.64, 2.66, 2.66, 2.66, 2.68, 2.69, 2.69, 2.71, 2.72, 2.73, 2.75]}, "guest_Voronoi_volume_A3": 13.7, "largest_move_of_the_host_A": 0.03, "guest_Bader_charge_e": 1.45, "guest_Hirshfeld_moment_muB": 0.0, "segregation_energy_eV": -0.06}}], "lowest_form": {"segregation_energy_eV": {"r²SCAN": -0.28, "PBEsol": -0.3, "RPBE": -0.28}, "agreement": "The methods agree on the sign. In r²SCAN, PBEsol and RPBE the boundary binds the guest. They span 0.02 eV, or 7% of the largest."}, "cohesion": {"method": "The cell is parted at the weakest cut that was found for the clean boundary (others may be as weak) by 13 Å of vacuum, with a dipole correction, and relaxed. The change in the work of separation is the guest's energy on the faces less that in its lowest form at the boundary (Rice and Wang's measure), so a positive one strengthens it and a negative one embrittles it. This is ideal brittle parting, with no plasticity, and it matters only as far as the guest gathers there. r²SCAN relaxed 4 of the potential's forms on the faces.", "lab_check": "This sort passed its lab check, of the sign of a guest's effect on cohesion in metals. Most of those measurements are loose, and the size of the change is unchecked.", "doubts": ["Some of these results are doubtful; see the notes after them."], "with_the_guest_in_its_lowest_form_on_or_just_under_either_face": {"form": "in place of Ru, 2.1 Å beneath the outermost plane of a face", "r²SCAN": {"site_without_the_guest": {"neighbours": "12 Ru at a mean 2.66 Å", "Voronoi_volume_A3": 13.2}, "guest_to_neighbours_A": {"Ru": [2.48, 2.56, 2.66, 2.67, 2.68, 2.68, 2.69, 2.7, 2.71, 2.74, 2.74, 2.75]}, "guest_Voronoi_volume_A3": 13.4, "largest_move_of_the_host_A": 0.06, "guest_Bader_charge_e": 1.46, "guest_Hirshfeld_moment_muB": 0.01, "change_in_work_function_eV": 0.01, "segregation_energy_eV": -0.49}, "PBEsol": {"guest_Hirshfeld_moment_muB": 0.0}, "RPBE": {"guest_Hirshfeld_moment_muB": 0.0}, "change_in_work_of_separation_eV_per_guest": {"r²SCAN": -0.21, "PBEsol": -0.29, "RPBE": -0.17}, "at_this_coverage": {"r²SCAN": {"J_m2": -0.04, "percent_of_the_clean_work": -0.6}}, "agreement": "The methods agree on the sign. In r²SCAN, PBEsol and RPBE it lowers the work of separation of the boundary. They span 0.12 eV, or 41% of the largest.", "on_another_form": "In PBEsol the change is that of another of r²SCAN's forms there, which lies lower in that method."}, "with_the_guest_left_where_that_cut_finds_it": {"form": "in place of Ru, in the outermost plane of a face", "r²SCAN": {"site_without_the_guest": {"neighbours": "7 Ru at a mean 2.61 Å"}, "guest_to_neighbours_A": {"Ru": [2.54, 2.61, 2.62, 2.63, 2.65, 2.8, 2.81]}, "largest_move_of_the_host_A": 0.05, "guest_Bader_charge_e": 1.3, "guest_Hirshfeld_moment_muB": 0.09, "change_in_work_function_eV": -0.19, "segregation_energy_eV": -0.47}, "PBEsol": {"guest_Hirshfeld_moment_muB": 0.0}, "RPBE": {"guest_Hirshfeld_moment_muB": 0.0}, "change_in_work_of_separation_eV_per_guest": {"r²SCAN": -0.18, "PBEsol": -0.29, "RPBE": -0.11}, "at_this_coverage": {"r²SCAN": {"J_m2": -0.03, "percent_of_the_clean_work": -0.5}}, "agreement": "The methods agree on the sign. In r²SCAN, PBEsol and RPBE it lowers the work of this parting, which isn't the easiest. They span 0.18 eV, or 62% of the largest."}, "notes_on_the_results": {"doubts": ["In r²SCAN, on the faces, the cell without the guest is magnetic, which may be an artefact."]}}, "structure": {"about": "The lowest form at the boundary, relaxed in r²SCAN, in Å, from the guest outwards. The boundary is normal to z.", "cell": [[9.367, 5.048, 0.0], [0.0, 10.095, 0.0], [0.0, 0.0, 25.381]], "atoms": "Ti 0.00 0.00 0.00; Ru -0.86 -2.49 0.00; Ru -0.84 1.14 2.31; Ru -0.84 1.14 -2.31; Ru 1.52 1.86 1.26; Ru 1.52 1.86 -1.26; Ru 2.33 -0.67 -1.26; Ru 2.33 -0.67 1.26; Ru -0.02 -1.39 -2.35; Ru -0.02 -1.40 2.35; Ru -0.84 2.62 0.00; Ru -2.40 -0.68 1.24; Ru -2.40 -0.68 -1.24; Ru 1.50 -3.19 1.25; Ru 1.50 -3.19 -1.25; Ru 1.51 0.42 3.49; Ru 1.51 0.42 -3.49; Ru -3.16 1.85 -1.25; Ru -3.17 1.85 1.24; Ru -0.02 3.65 2.32; Ru -0.02 3.65 -2.32; Ru 3.85 -2.46 0.00; Ru -0.84 -3.91 -2.33; Ru -0.84 -3.91 2.33; Ru 3.84 1.15 -2.33; Ru 3.84 1.14 2.33; Ru 3.85 2.59 0.00; Ru 4.66 0.06 0.00; Ru -3.19 -3.20 1.25; Ru -3.19 -3.20 -1.25; Ru 2.30 -2.10 3.51; Ru 2.30 -2.10 -3.51; Ru -0.82 -0.30 4.63; Ru -0.82 -0.30 -4.63; Ru -2.38 -2.10 3.51; Ru -2.38 -2.10 -3.51; Ru -3.17 0.42 -3.50; Ru -3.17 0.42 3.50; Ru -0.02 -4.98 0.00; Ru 2.31 4.39 -1.25; Ru 2.32 4.39 1.25; Ru 2.30 2.95 3.51; Ru 2.30 2.95 -3.51; Ru -0.04 2.22 4.63; Ru -0.04 2.22 -4.63; Ru -2.39 2.95 3.50; Ru -2.39 2.95 -3.50; Ru 4.67 -1.38 2.33; Ru 4.67 -1.38 -2.33; Ru -0.05 -2.83 4.62; Ru -0.05 -2.83 -4.62; Ru 3.86 -0.30 4.62; Ru 3.86 -0.30 -4.63; Ru 1.52 -1.03 5.79; Ru 1.52 -1.04 -5.79; Ru -2.37 -5.71 1.25; Ru -2.38 -5.71 -1.25; Ru 4.66 3.67 2.33; Ru 4.66 3.67 -2.33; Ru 2.30 1.49 5.78; Ru 2.30 1.48 -5.78; Ru -2.38 1.49 5.78; Ru -2.38 1.49 -5.78; Ru -3.17 -4.63 3.51; Ru -3.16 -4.63 -3.51; Ru 1.51 5.47 3.50; Ru 1.51 5.47 -3.50; Ru -3.17 -1.04 5.78; Ru -3.17 -1.04 -5.78; Ru 4.66 5.11 0.00; Ru 4.64 2.22 -4.63; Ru 4.64 2.22 4.63; Ru -0.04 0.77 6.91; Ru -0.04 0.77 -6.91; Ru -0.83 -5.35 4.62; Ru -0.83 -5.35 -4.62; Ru -0.83 -1.75 6.91; Ru 2.30 -3.56 5.79; Ru -0.83 -1.75 -6.91; Ru 2.30 -3.56 -5.79; Ru 1.52 4.01 -5.78; Ru 1.52 4.01 5.78; Ru -2.39 -3.56 5.79; Ru -2.39 -3.56 -5.79; Ru 3.85 6.19 2.33; Ru 3.85 6.20 -2.33; Ru 3.86 4.75 4.63; Ru 3.86 4.75 -4.63; Ru -0.82 3.30 6.91; Ru -0.83 3.30 -6.91; Ru 3.86 -1.75 6.91; Ru 3.86 -1.75 -6.91; Ru -0.04 -4.27 6.91; Ru -0.04 -4.27 -6.91; Ru 4.64 0.77 6.91; Ru 4.64 0.77 -6.91; Ru 2.30 0.04 8.07; Ru 2.30 0.04 -8.07; Ru -2.39 0.04 8.07; Ru -2.39 0.04 -8.07; Ru 3.86 3.30 6.91; Ru 3.86 3.30 -6.91; Ru 1.52 -2.49 8.07; Ru 1.52 -2.49 -8.07; Ru 1.52 2.56 8.07; Ru 1.52 2.56 -8.07; Ru -3.17 -6.08 5.79; Ru -3.17 -6.08 -5.79; Ru -3.17 -2.48 -8.07; Ru -3.17 -2.49 8.07; Ru -3.17 2.56 8.07; Ru -3.17 2.56 -8.07; Ru -0.04 -0.68 9.19; Ru -0.04 -0.68 -9.19; Ru -0.83 1.84 9.18; Ru -0.83 1.84 -9.19; Ru -0.83 -3.21 9.18; Ru -0.83 -3.21 -9.19; Ru 4.64 7.27 -4.63; Ru 4.64 7.27 4.63; Ru -2.39 -5.01 8.07; Ru -2.39 -5.01 -8.07; Ru 2.30 5.09 -8.07; Ru 2.30 5.09 8.07; Ru 3.85 1.84 9.18; Ru 3.85 1.84 -9.19; Ru 4.64 5.82 6.91; Ru 4.64 5.82 -6.91; Ru -0.04 4.36 9.19; Ru -0.04 4.36 -9.19; Ru 4.64 -0.68 9.19; Ru 4.64 -0.68 -9.19; Ru 1.50 1.12 10.36; Ru 1.50 1.12 -10.37; Ru 2.31 -1.40 10.37; Ru 2.31 -1.40 -10.37; Ru -2.37 -1.40 10.37; Ru -2.37 -1.41 -10.37; Ru -3.19 1.12 10.37; Ru -3.19 1.12 -10.37; Ru 4.64 4.37 9.19; Ru 4.64 4.36 -9.19; Ru 1.50 -3.93 10.37; Ru 1.50 -3.93 -10.37; Ru 2.31 3.64 10.37; Ru 2.31 3.64 -10.37; Ru -2.37 3.64 10.37; Ru -2.37 3.64 -10.37; Ru -0.84 0.41 11.44; Ru -0.84 0.41 -11.44; Ru -3.19 -3.93 10.37; Ru -3.19 -3.93 -10.37; Ru -0.03 -2.11 11.44; Ru -0.03 -2.11 -11.44; Ru -0.03 2.93 11.44; Ru -0.03 2.93 -11.44; Ru 3.84 0.41 11.44; Ru 3.84 0.41 -11.44; Ru 3.85 6.89 9.18; Ru 3.85 6.89 -9.19; Ru -0.84 -4.64 11.44; Ru -0.84 -4.64 -11.44; Ru 4.65 -2.11 11.44; Ru 4.65 -2.11 -11.44; Ru 4.65 2.93 11.44; Ru 4.65 2.93 -11.44; Ru 1.50 -0.32 12.69; Ru 2.31 2.20 12.69; Ru -3.19 -0.32 12.69; Ru -2.37 2.20 12.69; Ru 2.31 -2.85 12.69; Ru -2.37 -2.85 12.69; Ru 3.84 5.46 11.44; Ru 3.84 5.46 -11.44; Ru 1.50 4.72 12.69; Ru -3.19 -5.37 12.69"}, "run_times": ["relaxations with the learned potential PET-MAD, which propose the guest's sites, 3 runs (96 to 176 atoms): 129 to 137 s each on 16 vCPUs (AMD EPYC, Intel Xeon).", "r²SCAN relaxation, 5 runs (96 to 176 atoms): 79 to 528 s each on 8 vCPUs (AMD EPYC).", "r²SCAN single point, with a search for lower electronic states, in the DFT code, 2 runs (96 atoms): 659 to 1,084 s each on 8 vCPUs (AMD EPYC).", "PBEsol stresses of the perfect crystal, for its lattice, in the DFT code (2 atoms): 13 s on 16 vCPUs (AMD EPYC).", "PBEsol single point, with a search for lower electronic states, in the DFT code, 2 runs (96 atoms): 295 to 542 s each on 8 vCPUs (AMD EPYC).", "RPBE stresses of the perfect crystal, for its lattice, in the DFT code (2 atoms): 13 s on 16 vCPUs (AMD EPYC).", "RPBE single point, with a search for lower electronic states, in the DFT code, 2 runs (96 atoms): 255 to 546 s each on 8 vCPUs (AMD EPYC).", "r²SCAN relaxation, 5 runs (176 atoms): 171 to 363 s each on 16 vCPUs (AMD EPYC).", "r²SCAN single point, with a search for lower electronic states, in the DFT code, 4 runs (176 atoms): 58 to 324 s each on one H200.", "r²SCAN single point, with a search for lower electronic states, in the DFT code, 4 runs (176 atoms): 2,068 to 2,707 s each on 16 vCPUs (AMD EPYC).", "PBEsol single point, with a search for lower electronic states, in the DFT code, 5 runs (176 atoms): 25 to 35 s each on one H200.", "RPBE single point, with a search for lower electronic states, in the DFT code, 5 runs (176 atoms): 28 to 47 s each on one H200.", "r²SCAN relaxation, in which at least one calculation stopped for want of memory, 4 runs: 288 to 984 s each on 16 vCPUs (AMD EPYC, Intel Xeon).", "r²SCAN relaxation, 6 runs (176 to 177 atoms): 88 to 213 s each on one H200."]}